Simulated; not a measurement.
{"formula": "Ti3Co4In", "space_group": "R-3m", "property": "orbital make-up of the electronic states", "method": {"name": "r²SCAN, with Löwdin's projections of the states", "program": "our DFT code", "known_error": "In our tests on 61 crystals, our DFT code and VASP agreed within 0.05 eV on a centre and 1 point on a share nine times in ten, but another choice of orbitals often changes a share by 10 to 60% of itself, and typically moves a centre by 0.1 eV, or by 0.3 for an early metal's d and 0.7 for a metal's p."}, "notes": ["Our DFT code projects the states on free atoms' orbitals, made orthogonal by Löwdin's method, and our own script averages over energy, so counts and shares are approximate.", "A shell's centre is the mean energy of the middle 80% of its filled states, over all its element's atoms, and its marks are the means around their 10% and 90% points. Its count includes its share of the bonds, so a formally empty shell has one too.", "Energies are from the Fermi level, and states are counted down to −12 eV, or −17 for Ti 3d, In 5s and In 5p. A shell may have gaps between its marks, so its centre is a mean and needn't be a level. Weight in a distant band can pull a mark far out, and the centre too.", "Densities of states are of both spins, and are converged to about 5%, except beside narrow peaks and in dips. Those at the Fermi level are averaged over about 0.1 eV, so beside a steep edge they take in its tail.", "The rest of the states lies in shells that aren't named, such as most elements' outer s, or in no orbital, as between the atoms. Most metals' empty p shells aren't projected on, so their neighbours' counts and shares take in part of that weight.", "These states are calculated without spin–orbit coupling, which would split In 5p.", "The remaining notes are on the crystal's structure and ground state.", "r²SCAN can give a metal moments that are too large, or that the real one lacks, and can choose the wrong order."], "structure": {"cell": {"a": 4.244, "c": 20.952}, "sites": [["Ti", "3a", 0, 0, 0], ["Ti", "6c", 0, 0, 0.2486], ["Co", "6c", 0, 0, 0.1185], ["Co", "6c", 0, 0, 0.3702], ["In", "3b", 0, 0, 0.5]], "relaxed_in": "r²SCAN", "starting_structure": "a guess, made by putting other elements into another crystal's structure, and relaxing or resizing it with learned potentials"}, "values": {"filled_shells": {"Ti 3d": {"electrons_per_atom": 2.9, "centre_eV": -2.24, "lower_mark_eV": -4.1, "upper_mark_eV": -0.7}, "Co 3d": {"electrons_per_atom": 7.8, "centre_eV": -2.26, "lower_mark_eV": -3.7, "upper_mark_eV": -1.0}, "In 5s": {"electrons_per_atom": 1.2, "centre_eV": -6.81, "lower_mark_eV": -8.6, "upper_mark_eV": -2.8}, "In 5p": {"electrons_per_atom": 2.8, "centre_eV": -3.28, "lower_mark_eV": -5.7, "upper_mark_eV": -0.8}}, "states_at_the_fermi_level_per_eV_per_atom": 0.29, "mean_states_per_eV_per_atom_in_ranges_from_the_fermi_level": {"−1.5 to 0 eV": 0.95, "−0.3 to 0 eV": 0.29, "0 to 0.3 eV": 0.35, "0 to 1.5 eV": 0.95}, "shares_at_the_fermi_level_percent": {"Ti 3d": 53, "Co 3d": 22, "In 5p": 9, "In 5s": 1, "the rest": 16}, "states_at_the_fermi_level_per_eV_per_atom_of_its_element": {"Ti 3d": 0.41, "Co 3d": 0.13, "In 5s": 0.015, "In 5p": 0.2}}, "ground_state": {"method": "r²SCAN", "program": "our DFT code", "energy_above_hull_meV_per_atom": 0, "magnetic_order": "ferromagnetic"}, "notes_on_the_results": {"notes": ["Within 1.5 eV of the Fermi level the density of states, per eV and atom and averaged over about 0.1 eV, is highest (2.18) at the upper end of that range. Within 1.5 eV of the Fermi level it is lowest (0.28) at −0.05 eV."]}, "run_times": {"this_property": ["Our DFT code, r²SCAN single point with density of states (8 atoms, 10×10×10 k-mesh, 18×18×18 k-mesh for the density of states, spin-polarised): 60 s on 16 vCPUs (AMD EPYC)."]}}